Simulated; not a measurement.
{"formula": "RaSc2F8", "space_group": "C2", "property": "effective masses", "method": {"name": "r²SCAN without spin–orbit coupling or phonons, as the bare bands' conductivity masses, averaged over each edge's carriers at 300 K", "program": "The DFT code and BoltzTraP2 26.3.1"}, "notes": ["A carrier's mass is the harmonic mean over directions.", "The distance to the next band is the least at one k-point, among the states within 0.1 eV of the edge.", "Spin–orbit coupling on its heavy atoms can change the masses markedly.", "Values are capped at 50 mₑ. A heavier mass is only rough, and the interpolation's noise can make it far too light.", "Coordinates of k are in the reciprocal axes of the conventional cell.", "The remaining notes are on the crystal's structure and ground state.", "Nearly all the compounds of Ra from which the hull is built are copies of like elements' compounds, so a missing competing phase is likelier than usual.", "The gap of a halide in r²SCAN is typically 25 to 35% too narrow, by our tests."], "caution": "Some of these results are doubtful; see the notes after them.", "structure": {"cell": {"a": 14.378, "b": 4.867, "c": 4.936, "beta": 99.56}, "sites": [["Ra", "2a", 0, 0, 0], ["Sc", "4c", 0.1932, 0.6405, 0.7146], ["F", "4c", 0.0884, 0.4714, 0.8671], ["F", "4c", 0.0985, 0.8884, 0.5155], ["F", "4c", 0.2014, 0.3708, 0.4127], ["F", "4c", 0.2037, 0.9181, 0.0371]], "relaxed_in": "r²SCAN", "starting_structure": "a guess, made by putting other elements into another crystal's structure, with its cell estimated from like compounds, by learned potentials and a fit to DFT's volumes"}, "values": {"electron_mass_mₑ": 12, "electron_masses_by_direction_mₑ": {"along b": 5.8, "along c": 12, "normal to the bc plane": "over 50"}, "electron_density_of_states_mass_mₑ": 17, "effective_density_of_conduction_states_at_300_K_per_cm3": 1.7e+21, "conduction_bottom_at": "near k = (0.67, 0, −0.32)", "distance_to_the_next_conduction_band_eV": 0.03, "hole_mass_mₑ": 14, "hole_masses_by_direction_mₑ": {"at 6° from the normal to the bc plane": 8.1, "along b": 20, "at 6° from c": 23}, "hole_density_of_states_mass_mₑ": 13, "effective_density_of_valence_states_at_300_K_per_cm3": 1.2e+21, "valence_top_at": "zone-boundary point k = (0, 0, 0.5)", "distance_to_the_next_valence_band_eV": 0.07}, "ground_state": {"method": "r²SCAN", "program": "dft", "energy_above_hull_meV_per_atom": 0, "magnetic_order": "none"}, "notes_on_the_results": {"notes": ["The conduction band comes within 0.02 eV of its bottom at a point near k = (0.21, 0, 0.33) too.", "Electrons, whose edge lies at a point near k = (0.67, 0, −0.32): 5.81 mₑ along b, 12.4 along c and 720 normal to the bc plane, with a harmonic mean of 11.8. Their band comes within 0.02 eV of that edge at a point near k = (0.21, 0, 0.33), where the gap counts as direct. Their density-of-states mass, with all bands and valleys, is 16.6 mₑ. At the edge's own wavevector, the next band lies 0.19 eV higher. Among the states within 0.1 eV of the edge, that vertical distance falls to about 0.03 eV.", "The valence band comes within 0.02 eV of its top at a point near k = (0.21, 0, 0.33) too."], "on_the_method": {"known_error": "We have no test on bands as narrow as its electrons' and holes', whose masses depend strongly on the functional, and whose real carriers often hop as small polarons."}}, "run_times": {"this_property": ["r²SCAN single point with band energies, 2 runs (11 atoms, 60 k-points): 24 s (bands at 1 k-point) and 62 s (bands at 95 k-points) on 4 vCPUs (Intel Xeon).", "r²SCAN single point with band energies, 3 runs (11 atoms, 60 k-points): from 26 s to 33 s (both of those: bands at 320 k-points) on 16 vCPUs (Intel Xeon), summing to 88 s.", "BoltzTraP2, band interpolation and Boltzmann transport (11 atoms, 11 bands, 349 irreducible k-points): 8 s on 4 vCPUs (AMD EPYC).", "Together these used 30 vCPU-minutes."]}}